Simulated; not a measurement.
{"formula": "LuY7O12", "space_group": "I2_12_12_1", "property": "effective masses", "method": {"name": "r²SCAN without spin–orbit coupling or phonons, as the bare bands' conductivity masses, averaged over each edge's carriers at 300 K", "program": "The DFT code and BoltzTraP2 26.3.1", "known_error": "We have no test on bands as narrow as its holes', whose masses depend strongly on the functional, and whose real carriers often hop as small polarons, while in our tests the electrons' masses of 12 semiconductors were 8% off HSE06's."}, "notes": ["A carrier's mass is the harmonic mean over directions.", "The distance to the next band is the least at one k-point, among the states within 0.1 eV of the edge.", "r²SCAN puts lutetium's filled 4f level too high, so it may form the valence top here or mix into it, where a real crystal's doesn't.", "Coordinates of k are in the reciprocal axes of the conventional cell.", "The remaining notes are on the crystal's structure and ground state.", "The gap in r²SCAN is typically 20 to 30% too narrow, by our tests."], "structure": {"cell": {"a": 10.577, "b": 10.575, "c": 10.584}, "sites": [["Lu", "4a", 0.033, 0, 0.25], ["Y", "4a", 0.5325, 0, 0.25], ["Y", "4b", 0.25, 0.0313, 0], ["Y", "4b", 0.25, 0.5325, 0], ["Y", "4c", 0, 0.25, 0.4664], ["Y", "4c", 0, 0.25, 0.9685], ["Y", "8d", 0.2485, 0.2502, 0.2491], ["O", "8d", 0.1069, 0.1487, 0.1215], ["O", "8d", 0.1101, 0.3478, 0.6199], ["O", "8d", 0.1181, 0.3929, 0.3466], ["O", "8d", 0.1205, 0.1093, 0.8487], ["O", "8d", 0.1512, 0.1199, 0.3894], ["O", "8d", 0.1518, 0.3796, 0.8912]], "relaxed_in": "r²SCAN", "starting_structure": "a guess, made by putting other elements into another crystal's structure, and relaxing or resizing it with learned potentials"}, "values": {"electron_mass_mₑ": 0.56, "electron_masses_by_direction_mₑ": {"along a": 0.56, "along b": 0.56, "along c": 0.57}, "electron_density_of_states_mass_mₑ": 0.55, "effective_density_of_conduction_states_at_300_K_per_cm3": 1e+19, "conduction_bottom_at": "Γ", "distance_to_the_next_conduction_band_eV": 0.5, "hole_mass_mₑ": 4.5, "hole_masses_by_direction_mₑ": {"along a": 2.3, "along b": 7.9, "along c": 9.1}, "hole_density_of_states_mass_mₑ": 6.9, "effective_density_of_valence_states_at_300_K_per_cm3": 4.5e+20, "valence_top_at": "near k = (0, 0, 0.38)", "distance_to_the_next_valence_band_eV": 0.0}, "ground_state": {"method": "r²SCAN", "program": "dft", "energy_above_hull_meV_per_atom": 1, "magnetic_order": "none"}, "run_times": {"this_property": ["r²SCAN single point with band energies, 6 runs (40 atoms, 3×3×3 k-mesh): from 19 s (bands at 7 k-points) to 3.9 min (bands at 320 k-points) on 16 vCPUs (AMD EPYC), summing to 10 min.", "BoltzTraP2, band interpolation and Boltzmann transport (40 atoms, 14 bands, 349 irreducible k-points): 8 s on 4 vCPUs (Intel Xeon).", "Together these used 2.8 vCPU-hours."]}}